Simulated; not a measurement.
{"material": "I-42d CuBSe₂(101) on Pmc2₁ ScAlN₂(100) [wurtzite (11-20)]", "family": "junctions of semiconductors and insulators", "design": {"substrate": "ScAlN2", "film": "CuBSe2", "fit": 1}, "method": "One abrupt interface between two stoichiometric slabs in vacuum, at 0 K, with the film strained to the substrate. Indices are on the axes of each space group's standard setting. Each crystal was relaxed beforehand in r²SCAN+rVV10 in VASP. The learned potential PET-MAD ranked its faces and endings, and with D3 chose the arrangement, and but for magnetic metals and some other magnets set the film's thinning and inner displacements and each slab's far face, which DFT holds as they are. r²SCAN+rVV10 in our DFT code (PAW, 480 eV, dipole correction) relaxed up to 6 Å on each side of the interface, and the same atoms of each slab alone, for up to three pairs of endings. The values are those of the pair with the highest work of separation less the cost of its two cuts, which is the potential's less what the bare slabs gain in DFT. Band edges are those of the unstrained bulk crystals in HSE06, plus any spin–orbit shift from r²SCAN in VASP, lined up by the atoms' potentials in each slab's middle, and followed to the interface along any field there.", "check_against_measurements": {"summary": "The valence offsets were compared with published measurements on 103 pairs, whatever face was measured, and the conduction offsets on 40, many of them derived from measured gaps. They were 0.91 and 0.93 eV off (root mean square). Half of the valence offsets were within 0.38 eV, but 19 missed by over 1 eV, and the worst by 3.9 eV. Sorted afterwards, those with a face that is said to be made neutral by a partly filled plane, or with a warning of a field, did no better than predicting no change, and those with a gap of over 6 eV were about 1.2 eV off. The work and the dipole are unchecked. About a fifth of the library was added after this comparison: most of its magnets, ordered alloys and semimetals, every crystal of over 24 atoms, and those with Pr, Nd or a noble gas.", "properties": {"valence offset": {"bar": "missed, with a mean error in a change of 0.92 eV, against a bar of 0.35 and 1.76 for predicting no change", "least_change_taken_as_resolved": "0.95 eV"}, "conduction offset": {"bar": "missed, with a mean error in a change of 0.70 eV, against a bar of 0.35 and 1.42 for predicting no change", "least_change_taken_as_resolved": "0.95 eV"}}}, "known_limit": "Our DFT code often warns that a k-mesh, which is shifted off Γ, lacks the crystal's symmetry. For 107 bulk crystals with that warning, the HSE06 gaps were within 0.1 eV of VASP's. Its effect on the slabs is untested.", "warnings": ["Under this face, ScAlN₂'s ordered cell has planes with unlike shares of Sc and Al, where a random alloy's are alike. So its bare levels and the values belong to this ordering and ending, and needn't be the alloy's.", "ScAlN₂ is a small ordered cell, which stands for a crystal whose mixed atoms are usually disordered. Its gap and band edges may differ from a random one's by a few tenths of an eV.", "Nothing tests how far the two crystals would react in time, or whether this interface could be grown. Other faces, endings or oxygen contents can give very different values."], "caution": "Some of these results are doubtful; see the notes after them.", "substrate": {"formula": "ScAlN2", "space_group": "Pmc2_1", "lattice_lengths_A": [3.322, 5.916, 4.934], "face": "(100)", "cells_in_the_ending": 1, "outer_planes_before_relaxing": "Sc₂N₂, Al₂N₂ at 1.7 Å", "on_the_relaxed_bare_face": "each element's outermost atom lies at a depth of 0.0 Å for Sc, 0.1 Å for N and 1.7 Å for Al", "hse06_gap_eV": 4.21, "r2scan_rvv10_gap_without_spin_orbit_coupling_eV": 3.37, "spin_orbit_coupling_included": false, "bare_ionisation_energy_eV": 3.92, "bare_electron_affinity_eV": -0.29}, "film": {"formula": "CuBSe2", "space_group": "I-42d", "lattice_lengths_A": [5.273, 5.273, 9.643], "face": "(101)", "cells_in_the_ending": 1, "outer_planes_before_relaxing": "Cu, Se at 0.6 Å, Cu at 1.2 Å, Se at 1.9 Å", "on_the_relaxed_bare_face": "each element's outermost atom lies at a depth of 0.0 Å for Se, 0.2 Å for Cu and 1.9 Å for B", "note": "The lattice lengths are the unstrained crystal's, and the bare levels the strained film's.", "hse06_gap_eV": 2.34, "r2scan_rvv10_gap_without_spin_orbit_coupling_eV": 1.66, "spin_orbit_coupling_included": true, "bare_ionisation_energy_eV": 5.18, "bare_electron_affinity_eV": 2.83}, "fit": "3 cells of CuBSe₂(101) on 3 of ScAlN₂(100), with [11-1] along [010], in 87.6 Å² and 240 atoms; the film is strained by +4.7% and −3.8% in the plane and −0.1% along its normal", "values": {"valence_offset_eV": 0.63, "conduction_offset_eV": -1.23, "work_of_separation_J_per_m2": 1.39, "shortest_distance_across_A": 1.85, "interface_dipole_eV": 1.89, "alignment": "straddling (type I), with the lower conduction edge in CuBSe₂ and the higher valence edge in CuBSe₂"}, "standard_errors": {}, "definitions": {"valence_offset_eV": "The film's valence edge less the substrate's.", "conduction_offset_eV": "The film's conduction edge less the substrate's.", "work_of_separation_J_per_m2": "The energy to part the interface into two relaxed slabs, with the film still strained.", "shortest_distance_across_A": "The shortest distance between an atom of the substrate and one of the film.", "interface_dipole_eV": "How far joining raises the film's levels against the substrate's, from where a common vacuum level puts them."}, "search": ["the learned potential PET-MAD, with D3's dispersion, relaxed 64 placings of 4 pairs of endings, and has a work of separation of 1.45 J/m² for this one", "ScAlN₂ ends, before relaxing and in one cell of its face, in Sc₂N₂, Al₂N₂ at 1.7 Å", "CuBSe₂ ends, before relaxing and in one cell of its face, in Cu, Se at 0.6 Å, Cu at 1.2 Å, Se at 1.9 Å", "ScAlN₂'s indices are on its ordered cell's axes, and its (100) is the (11-20) face of its parent wurtzite"], "other_endings": ["in the same DFT with ScAlN₂ ending in Al₂N₂, Sc₂N₂ at 1.7 Å and CuBSe₂ ending in Se, B at 0.4 Å, Se at 0.9 Å, B at 1.5 Å, which ranks 0.17 J/m² behind: valence offset +1.45 eV, conduction offset −0.42 eV, dipole +0.37 eV and work of separation 1.14 J/m², with a bare ionisation energy of 6.83 eV for ScAlN₂, a bare ionisation energy of 5.75 eV for CuBSe₂ and B–N nearest across (its joined cell's furthest atom, of B, moved 1.75 Å; less sure, for a rearranged joined cell)", "in the same DFT with ScAlN₂ ending in Al₂N₂, Sc₂N₂ at 1.7 Å, which ranks 0.32 J/m² behind: valence offset +2.13 eV, conduction offset +0.26 eV, dipole +0.47 eV and work of separation 1.07 J/m², with a bare ionisation energy of 6.83 eV for ScAlN₂ and Cu–N nearest across (its joined cell's furthest atom, of Cu, moved 1.46 Å; less sure, for a rearranged joined cell)"], "bonding": "shortest distance across 1.85 Å (Cu–N, the film's atom first); contacts within 1.17 times their covalent radii and 0.7 Å of both atoms' shortest: Cu–N 4.6 per nm² at 1.85–1.95 Å, Se–Sc 5.7 per nm² at 2.67–3.36 Å, Cu–Sc 2.3 per nm² at 3.34–3.41 Å", "structure": {"cell_A": [[0.0, 5.916, 0.0], [-14.802, 0.0, 0.0], [0.0, 0.0, 51.2]], "symbols": "Al Al N N Sc Sc N N Al Al N N Sc Sc N N Al Al N N Sc Sc N N Al Al N N Sc Sc N N Al Al N N Sc Sc N N Al Al N N Sc Sc N N Al Al N N Sc Sc N N Al Al N N Sc Sc N N Al Al N N Sc Sc N N Al Al N N Sc Sc N N Al Al N N Sc Sc N N Al Al N N Sc Sc N N Al Al N N Sc Sc N N Al Al N N Sc Sc N N Al Al N N Sc Sc N N Al Al N N Sc Sc N N Al Al N N Sc Sc N N Al Al N N Sc Sc N N Se B Se B Se Cu Se Cu Se B Se B Se Cu Se Cu Se B Se B Se Cu Se Cu Se B Se B Se Cu Se Cu Se B Se B Se Cu Se Cu Se B Se B Se Cu Se Cu Se B Se B Se Cu Se Cu Se B Se B Se Cu Se Cu Se B Se B Se Cu Se Cu Se B Se B Se Cu Se Cu Se B Se B Se Cu Se Cu Se B Se B Se Cu Se Cu", "substrate_atoms": 144, "positions_from_the_learned_potential_A": [[-7.23, 3.69, 7.14], [-9.7, 2.23, 7.14], [-5.48, 3.84, 6.83], [-7.95, 2.08, 6.83], [-4.95, 4.91, 8.45], [-7.41, 1.0, 8.45], [-7.74, 4.82, 8.54], [-5.27, 1.1, 8.54], [-7.31, 3.89, 10.19], [-9.78, 2.03, 10.19], [-5.43, 3.8, 10.14], [-7.9, 2.11, 10.14], [-4.94, 4.88, 11.82], [-7.4, 1.04, 11.82], [-7.71, 4.83, 11.82], [-5.24, 1.09, 11.82], [-7.31, 3.9, 13.48], [-9.78, 2.01, 13.48], [-5.43, 3.78, 13.48], [-7.9, 2.13, 13.48], [-4.94, 4.88, 15.14], [-7.4, 1.04, 15.14], [-7.71, 4.83, 15.14], [-5.24, 1.09, 15.14], [-7.31, 3.9, 16.8], [-9.78, 2.01, 16.8], [-5.43, 3.78, 16.8], [-7.9, 2.13, 16.8], [-4.94, 4.88, 18.46], [-7.4, 1.04, 18.46], [-7.71, 4.83, 18.46], [-5.24, 1.09, 18.46], [-7.31, 3.9, 20.12], [-9.78, 2.01, 20.12], [-5.43, 3.78, 20.12], [-7.9, 2.13, 20.12], [-4.97, 4.93, 21.75], [-7.49, 1.07, 21.85], [-7.74, 4.84, 21.77], [-5.33, 1.11, 21.73], [-7.27, 3.99, 23.43], [-9.82, 2.0, 23.57], [-5.42, 3.82, 23.45], [-7.92, 2.21, 23.61], [-4.79, 4.93, 25.08], [-7.1, 1.23, 25.22], [-7.59, 5.15, 24.93], [-5.1, 1.04, 24.89], [-2.3, 3.69, 7.14], [-4.77, 2.23, 7.14], [-0.55, 3.84, 6.83], [-3.02, 2.08, 6.83], [-0.01, 4.91, 8.45], [-2.48, 1.0, 8.45], [-2.8, 4.82, 8.54], [-0.34, 1.1, 8.54], [-2.38, 3.89, 10.19], [-4.85, 2.03, 10.19], [-0.5, 3.8, 10.14], [-2.96, 2.11, 10.14], [-0.0, 4.88, 11.82], [-2.47, 1.04, 11.82], [-2.77, 4.83, 11.82], [-0.31, 1.09, 11.82], [-2.38, 3.9, 13.48], [-4.84, 2.01, 13.48], [-0.5, 3.78, 13.48], [-2.96, 2.13, 13.48], [-0.0, 4.88, 15.14], [-2.47, 1.04, 15.14], [-2.77, 4.83, 15.14], [-0.31, 1.09, 15.14], [-2.38, 3.9, 16.8], [-4.84, 2.01, 16.8], [-0.5, 3.78, 16.8], [-2.96, 2.13, 16.8], [-0.0, 4.88, 18.46], [-2.47, 1.04, 18.46], [-2.77, 4.83, 18.46], [-0.31, 1.09, 18.46], [-2.38, 3.9, 20.12], [-4.84, 2.01, 20.12], [-0.5, 3.78, 20.12], [-2.96, 2.13, 20.12], [-14.73, 4.89, 21.76], [-2.44, 1.02, 21.76], [-2.83, 4.87, 21.65], [-0.29, 1.07, 21.74], [-2.41, 3.94, 23.24], [-4.84, 2.05, 23.32], [-0.53, 3.8, 23.37], [-2.98, 2.18, 23.35], [-0.42, 4.9, 25.07], [-2.71, 1.11, 25.08], [-2.73, 5.05, 24.69], [-0.52, 1.03, 24.89], [-12.17, 3.69, 7.14], [-14.64, 2.23, 7.14], [-10.42, 3.84, 6.83], [-12.88, 2.08, 6.83], [-9.88, 4.91, 8.45], [-12.35, 1.0, 8.45], [-12.67, 4.82, 8.54], [-10.2, 1.1, 8.54], [-12.25, 3.89, 10.19], [-14.71, 2.03, 10.19], [-10.36, 3.8, 10.14], [-12.83, 2.11, 10.14], [-9.87, 4.88, 11.82], [-12.34, 1.04, 11.82], [-12.64, 4.83, 11.82], [-10.18, 1.09, 11.82], [-12.24, 3.9, 13.48], [-14.71, 2.01, 13.48], [-10.36, 3.78, 13.48], [-12.83, 2.13, 13.48], [-9.87, 4.88, 15.14], [-12.34, 1.04, 15.14], [-12.64, 4.83, 15.14], [-10.18, 1.09, 15.14], [-12.24, 3.9, 16.8], [-14.71, 2.01, 16.8], [-10.36, 3.78, 16.8], [-12.83, 2.13, 16.8], [-9.87, 4.88, 18.46], [-12.34, 1.04, 18.46], [-12.64, 4.83, 18.46], [-10.18, 1.09, 18.46], [-12.24, 3.9, 20.12], [-14.71, 2.01, 20.12], [-10.36, 3.78, 20.12], [-12.83, 2.13, 20.12], [-9.93, 4.85, 21.85], [-12.32, 1.06, 21.81], [-12.58, 4.83, 21.81], [-10.13, 1.1, 21.83], [-12.31, 3.88, 23.53], [-14.76, 2.02, 23.38], [-10.4, 3.8, 23.62], [-12.88, 2.08, 23.5], [-9.69, 4.9, 25.21], [-12.54, 0.88, 25.16], [-13.01, 4.81, 25.04], [-10.4, 0.9, 25.05], [-5.05, 3.45, 44.37], [-4.75, 5.18, 43.46], [-6.31, 0.51, 43.6], [-6.01, 2.42, 42.93], [-3.04, 5.48, 42.55], [-7.68, 5.68, 41.72], [-9.84, 0.59, 41.17], [-4.18, 4.74, 40.59], [-6.24, 5.76, 39.84], [-5.7, 1.77, 39.44], [-2.52, 4.81, 38.86], [-7.23, 4.8, 38.3], [-9.15, 5.7, 37.96], [-3.89, 3.92, 37.08], [-6.04, 4.85, 36.57], [-5.31, 1.08, 35.94], [-2.44, 4.08, 35.22], [-6.84, 4.05, 34.83], [-8.59, 5.11, 34.24], [-8.37, 1.16, 33.67], [-5.35, 4.02, 33.34], [-5.02, 0.27, 32.46], [-7.2, 1.18, 31.9], [-6.38, 3.31, 31.29], [-3.54, 0.45, 30.69], [-8.04, 0.35, 30.17], [-4.76, 3.43, 29.58], [-4.47, 5.46, 29.13], [-6.47, 0.33, 28.66], [-1.43, 4.61, 28.28], [-3.42, 5.47, 27.45], [-7.17, 4.96, 26.82], [-9.98, 1.48, 44.37], [-9.68, 3.21, 43.46], [-11.25, 4.46, 43.6], [-10.95, 0.45, 42.93], [-7.97, 3.51, 42.55], [-12.61, 3.71, 41.72], [-14.78, 4.53, 41.17], [-9.11, 2.77, 40.59], [-11.17, 3.79, 39.84], [-10.64, 5.71, 39.44], [-7.46, 2.84, 38.86], [-12.16, 2.83, 38.3], [-14.08, 3.73, 37.96], [-8.82, 1.94, 37.08], [-10.97, 2.87, 36.57], [-10.24, 5.02, 35.94], [-7.37, 2.11, 35.22], [-11.78, 2.08, 34.83], [-13.53, 3.14, 34.24], [-13.3, 5.1, 33.67], [-10.28, 2.05, 33.34], [-9.96, 4.21, 32.46], [-12.07, 5.19, 31.98], [-11.31, 1.4, 31.31], [-8.48, 4.32, 30.63], [-12.8, 4.39, 30.23], [-9.8, 1.33, 29.49], [-9.56, 3.36, 29.16], [-11.31, 4.46, 28.77], [-6.43, 2.65, 28.07], [-8.65, 3.25, 27.31], [-12.63, 3.96, 26.66], [-0.12, 5.43, 44.37], [-14.62, 1.24, 43.46], [-1.38, 2.49, 43.6], [-1.08, 4.39, 42.93], [-12.9, 1.53, 42.55], [-2.74, 1.74, 41.72], [-4.91, 2.56, 41.17], [-14.05, 0.79, 40.59], [-1.31, 1.81, 39.84], [-0.77, 3.74, 39.44], [-12.39, 0.87, 38.86], [-2.3, 0.86, 38.3], [-4.22, 1.75, 37.96], [-13.75, 5.89, 37.08], [-1.11, 0.9, 36.57], [-0.37, 3.05, 35.94], [-12.31, 0.14, 35.22], [-1.91, 0.11, 34.83], [-3.66, 1.17, 34.24], [-3.43, 3.13, 33.67], [-0.42, 0.08, 33.34], [-0.09, 2.24, 32.46], [-2.22, 3.2, 31.92], [-1.41, 5.34, 31.23], [-13.35, 2.49, 30.75], [-3.02, 2.35, 30.19], [-14.5, 5.48, 29.58], [-14.24, 1.57, 29.19], [-1.39, 2.32, 28.71], [-10.13, 1.33, 26.89], [-12.96, 1.78, 27.61], [-0.31, 1.69, 26.61]], "relaxed_positions_A": [[-7.23, 3.69, 7.14], [-9.7, 2.23, 7.14], [-5.48, 3.84, 6.83], [-7.95, 2.08, 6.83], [-4.95, 4.91, 8.45], [-7.41, 1.0, 8.45], [-7.74, 4.82, 8.54], [-5.27, 1.1, 8.54], [-7.31, 3.89, 10.19], [-9.78, 2.03, 10.19], [-5.43, 3.8, 10.14], [-7.9, 2.11, 10.14], [-4.94, 4.88, 11.82], [-7.4, 1.04, 11.82], [-7.71, 4.83, 11.82], [-5.24, 1.09, 11.82], [-7.31, 3.9, 13.48], [-9.78, 2.01, 13.48], [-5.43, 3.78, 13.48], [-7.9, 2.13, 13.48], [-4.94, 4.88, 15.14], [-7.4, 1.04, 15.14], [-7.71, 4.83, 15.14], [-5.24, 1.09, 15.14], [-7.31, 3.9, 16.8], [-9.78, 2.01, 16.8], [-5.43, 3.78, 16.8], [-7.9, 2.13, 16.8], [-4.94, 4.88, 18.46], [-7.4, 1.04, 18.46], [-7.71, 4.83, 18.46], [-5.24, 1.09, 18.46], [-7.31, 3.9, 20.12], [-9.78, 2.01, 20.12], [-5.43, 3.78, 20.12], [-7.9, 2.13, 20.12], [-4.98, 4.92, 21.76], [-7.48, 1.07, 21.84], [-7.75, 4.84, 21.77], [-5.32, 1.11, 21.73], [-7.28, 3.98, 23.43], [-9.81, 1.99, 23.54], [-5.42, 3.82, 23.46], [-7.92, 2.2, 23.59], [-4.79, 4.93, 25.08], [-7.12, 1.21, 25.2], [-7.62, 5.13, 24.94], [-5.12, 1.03, 24.88], [-2.3, 3.69, 7.14], [-4.77, 2.23, 7.14], [-0.55, 3.84, 6.83], [-3.02, 2.08, 6.83], [-0.01, 4.91, 8.45], [-2.48, 1.0, 8.45], [-2.8, 4.82, 8.54], [-0.34, 1.1, 8.54], [-2.38, 3.89, 10.19], [-4.85, 2.03, 10.19], [-0.5, 3.8, 10.14], [-2.96, 2.11, 10.14], [-0.0, 4.88, 11.82], [-2.47, 1.04, 11.82], [-2.77, 4.83, 11.82], [-0.31, 1.09, 11.82], [-2.38, 3.9, 13.48], [-4.84, 2.01, 13.48], [-0.5, 3.78, 13.48], [-2.96, 2.13, 13.48], [-0.0, 4.88, 15.14], [-2.47, 1.04, 15.14], [-2.77, 4.83, 15.14], [-0.31, 1.09, 15.14], [-2.38, 3.9, 16.8], [-4.84, 2.01, 16.8], [-0.5, 3.78, 16.8], [-2.96, 2.13, 16.8], [-0.0, 4.88, 18.46], [-2.47, 1.04, 18.46], [-2.77, 4.83, 18.46], [-0.31, 1.09, 18.46], [-2.38, 3.9, 20.12], [-4.84, 2.01, 20.12], [-0.5, 3.78, 20.12], [-2.96, 2.13, 20.12], [-14.75, 4.89, 21.76], [-2.45, 1.02, 21.77], [-2.84, 4.86, 21.66], [-0.31, 1.07, 21.74], [-2.41, 3.94, 23.25], [-4.84, 2.05, 23.32], [-0.53, 3.8, 23.38], [-2.97, 2.19, 23.37], [-0.4, 4.88, 25.09], [-2.69, 1.12, 25.09], [-2.73, 5.04, 24.72], [-0.53, 1.03, 24.87], [-12.17, 3.69, 7.14], [-14.64, 2.23, 7.14], [-10.42, 3.84, 6.83], [-12.88, 2.08, 6.83], [-9.88, 4.91, 8.45], [-12.35, 1.0, 8.45], [-12.67, 4.82, 8.54], [-10.2, 1.1, 8.54], [-12.25, 3.89, 10.19], [-14.71, 2.03, 10.19], [-10.36, 3.8, 10.14], [-12.83, 2.11, 10.14], [-9.87, 4.88, 11.82], [-12.34, 1.04, 11.82], [-12.64, 4.83, 11.82], [-10.18, 1.09, 11.82], [-12.24, 3.9, 13.48], [-14.71, 2.01, 13.48], [-10.36, 3.78, 13.48], [-12.83, 2.13, 13.48], [-9.87, 4.88, 15.14], [-12.34, 1.04, 15.14], [-12.64, 4.83, 15.14], [-10.18, 1.09, 15.14], [-12.24, 3.9, 16.8], [-14.71, 2.01, 16.8], [-10.36, 3.78, 16.8], [-12.83, 2.13, 16.8], [-9.87, 4.88, 18.46], [-12.34, 1.04, 18.46], [-12.64, 4.83, 18.46], [-10.18, 1.09, 18.46], [-12.24, 3.9, 20.12], [-14.71, 2.01, 20.12], [-10.36, 3.78, 20.12], [-12.83, 2.13, 20.12], [-9.93, 4.85, 21.84], [-12.32, 1.05, 21.81], [-12.59, 4.83, 21.81], [-10.15, 1.09, 21.82], [-12.31, 3.87, 23.51], [-14.76, 2.02, 23.37], [-10.4, 3.79, 23.61], [-12.87, 2.08, 23.49], [-9.73, 4.87, 25.21], [-12.53, 0.88, 25.15], [-12.99, 4.81, 25.03], [-10.4, 0.88, 25.01], [-5.07, 3.46, 44.39], [-4.77, 5.19, 43.48], [-6.33, 0.52, 43.63], [-6.03, 2.43, 42.95], [-3.06, 5.49, 42.58], [-7.7, 5.69, 41.75], [-9.86, 0.59, 41.2], [-4.2, 4.75, 40.61], [-6.26, 5.77, 39.87], [-5.72, 1.78, 39.47], [-2.54, 4.82, 38.89], [-7.25, 4.81, 38.32], [-9.17, 5.71, 37.99], [-3.91, 3.92, 37.11], [-6.06, 4.85, 36.6], [-5.33, 1.09, 35.97], [-2.46, 4.09, 35.25], [-6.86, 4.06, 34.86], [-8.61, 5.12, 34.27], [-8.39, 1.16, 33.7], [-5.37, 4.03, 33.36], [-5.04, 0.28, 32.49], [-7.21, 1.18, 31.94], [-6.4, 3.31, 31.31], [-3.56, 0.45, 30.7], [-8.06, 0.36, 30.21], [-4.77, 3.43, 29.61], [-4.48, 5.45, 29.14], [-6.47, 0.33, 28.69], [-1.47, 4.55, 28.32], [-3.44, 5.44, 27.45], [-7.19, 4.97, 26.84], [-10.01, 1.49, 44.39], [-9.7, 3.22, 43.48], [-11.27, 4.46, 43.63], [-10.97, 0.45, 42.95], [-7.99, 3.51, 42.58], [-12.63, 3.72, 41.75], [-14.8, 4.54, 41.2], [-9.13, 2.77, 40.61], [-11.2, 3.79, 39.87], [-10.66, 5.72, 39.47], [-7.48, 2.85, 38.89], [-12.19, 2.84, 38.32], [-14.1, 3.73, 37.99], [-8.84, 1.95, 37.11], [-11.0, 2.88, 36.6], [-10.26, 5.03, 35.97], [-7.39, 2.12, 35.25], [-11.8, 2.08, 34.86], [-13.55, 3.14, 34.27], [-13.32, 5.11, 33.7], [-10.31, 2.06, 33.36], [-9.98, 4.22, 32.49], [-12.1, 5.18, 32.01], [-11.32, 1.39, 31.33], [-8.49, 4.32, 30.67], [-12.83, 4.35, 30.26], [-9.8, 1.34, 29.53], [-9.57, 3.38, 29.2], [-11.32, 4.48, 28.83], [-6.48, 2.67, 28.13], [-8.68, 3.27, 27.35], [-12.59, 3.99, 26.68], [-0.14, 5.43, 44.39], [-14.64, 1.25, 43.48], [-1.4, 2.49, 43.63], [-1.1, 4.4, 42.95], [-12.93, 1.54, 42.58], [-2.76, 1.75, 41.75], [-4.93, 2.57, 41.2], [-14.07, 0.8, 40.61], [-1.33, 1.82, 39.87], [-0.79, 3.75, 39.47], [-12.41, 0.87, 38.89], [-2.32, 0.87, 38.32], [-4.24, 1.76, 37.99], [-13.78, 5.9, 37.11], [-1.13, 0.91, 36.6], [-0.39, 3.06, 35.97], [-12.33, 0.15, 35.25], [-1.93, 0.11, 34.86], [-3.68, 1.17, 34.27], [-3.45, 3.14, 33.7], [-0.44, 0.09, 33.36], [-0.11, 2.25, 32.49], [-2.25, 3.21, 31.95], [-1.42, 5.34, 31.25], [-13.37, 2.46, 30.78], [-3.05, 2.35, 30.23], [-14.52, 5.44, 29.58], [-14.25, 1.55, 29.21], [-1.41, 2.25, 28.72], [-10.06, 1.35, 26.82], [-12.97, 1.78, 27.62], [-0.24, 1.8, 26.53]], "largest_force_eV_per_A": 0.027}, "notes_on_the_results": {"warnings": ["Alone, the slab of ScAlN₂ has states deep in its gap, as a face that isn't fully reconstructed does. Its bare levels, the dipole and the work may therefore be far from a real surface's, and so may the line-up where the crystals hardly bond.", "The joined cell has rearranged, moving an atom of Cu in CuBSe₂ by 2.4 Å, and another search could end elsewhere."]}, "run_times": ["structure search with the learned potential PET-MAD and D3 (240 atoms): 745 s on 16 vCPUs (AMD EPYC).", "r²SCAN+rVV10 potentials and edges of a bulk crystal in our DFT code, 2 runs (8 atoms): 4 to 9 s each on 16 vCPUs (AMD EPYC).", "HSE06 band edges of a bulk crystal in our DFT code, 2 runs (8 atoms): 5 to 15 s each on 16 vCPUs (AMD EPYC).", "r²SCAN+rVV10 relaxation of a slab in our DFT code, 7 runs (96 to 240 atoms): 205 to 3,103 s each on 16 vCPUs (AMD EPYC, Intel Xeon).", "r²SCAN+rVV10 single point of a slab in our DFT code, 7 runs (96 to 240 atoms): 84 to 1,141 s each on 16 vCPUs (AMD EPYC, Intel Xeon)."]}